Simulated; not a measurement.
{"formula": "CuP15", "space_group": "P-1", "property": "surface energy and band edges", "of": {"face": "(-1 1 1)", "termination": "P, with P at 0.14 Å, P (out of CuP) at 0.25 Å, P at 0.90 Å, P at 1.04 Å, 4 P (out of 6 P) at 1.21 Å, P at 2.44 Å, P at 2.55 Å, P at 2.73 Å, P at 3.05 Å, half a plane of P at 3.26 Å, Cu (out of CuP) at 4.13 Å and P at 5.29 Å beneath it as cut"}, "method": {"name": "r²SCAN+rVV10 on a slab", "program": "dft"}, "notes": ["The cut isn't flat, but goes round some atoms.", "The cut breaks 1.7 Cu–P (2.36 Å) bonds per nm², for the two new faces together.", "The slab is bare and stoichiometric. A learned potential (PET-OMat) chose its cut and starting positions, from which r²SCAN+rVV10 relaxed it, with its middle held.", "The remaining notes are on the crystal's structure and ground state.", "The gap in r²SCAN+rVV10 is typically 20 to 30% too narrow, by our tests."], "caution": "Some of these results are doubtful; see the notes after them.", "structure": {"cell": {"a": 6.981, "b": 8.866, "c": 10.96, "alpha": 101.86, "beta": 97.26, "gamma": 105.4}, "sites": [["Cu", "2i", 0.129, 0.2741, 0.4928], ["P", "2i", 0.0593, 0.4493, 0.2167], ["P", "2i", 0.0404, 0.8353, 0.3623], ["P", "2i", 0.1047, 0.658, 0.6455], ["P", "2i", 0.111, 0.2277, 0.841], ["P", "2i", 0.161, 0.837, 0.0756], ["P", "2i", 0.1881, 0.0902, 0.1617], ["P", "2i", 0.1862, 0.4904, 0.8987], ["P", "2i", 0.2466, 0.6822, 0.3429], ["P", "2i", 0.2557, 0.0893, 0.3668], ["P", "2i", 0.2947, 0.8848, 0.7806], ["P", "2i", 0.3278, 0.5299, 0.6034], ["P", "2i", 0.4063, 0.7825, 0.205], ["P", "2i", 0.4457, 0.5481, 0.8], ["P", "2i", 0.4755, 0.1925, 0.1055], ["P", "2i", 0.4592, 0.9913, 0.6473]], "relaxed_in": "r²SCAN+rVV10", "starting_structure": "a guess, made by putting other elements into another crystal's structure, and relaxing or resizing it with learned potentials", "slab": {"atoms": 96, "thickness_A": 15.9, "surface_cell": {"a": 9.72, "b": 12.23, "gamma": 88.7}}}, "values": {"surface_energy_J_per_m2": null, "ionisation_energy_eV": null, "electron_affinity_eV": null}, "ground_state": {"method": "r²SCAN+rVV10", "program": "dft", "energy_above_hull_meV_per_atom": 30, "magnetic_order": "none"}, "notes_on_the_results": {"notes": ["More than 3.5 Å below the face, neighbouring atoms move 1.1 Å against each other as the slab relaxes, so it may no longer be a piece of this crystal. So its figures are unreliable, and none is given as a value."], "on_the_method": {"known_error": "None applies, since it gives no value."}}, "run_times": {"this_property": ["The learned potential PET-OMat, first guess at the structure, which DFT may not use (32 atoms): 13 s on 4 vCPUs (AMD EPYC).", "The learned potential PET-OMat, screening and relaxations of candidate slabs, 3 runs (at most 128 atoms): from 82 s (1 face) to 11 min (14 faces) on 16 vCPUs, summing to 15 min.", "r²SCAN+rVV10 relaxation in a fixed cell, 9 runs (cell with vacuum): from 29 s (32 atoms, 6 k-points, 8 steps) to 1.7 min (96 atoms, 4 k-points, 9 steps) on 16 vCPUs (Intel Xeon), summing to 9.4 min.", "r²SCAN+rVV10 single point, 16 runs: from 9 s (32 atoms, 3×3×3 k-mesh) to 97 s (128 atoms, 6 k-points, cell with vacuum) on 16 vCPUs (Intel Xeon), summing to 8.7 min.", "r²SCAN+rVV10 single point with band energies, 6 runs: from 8 s (32 atoms, 18 k-points, bands at 1 k-point) to 3.1 min (128 atoms, 6 k-points, bands at 14 k-points, cell with vacuum) on 16 vCPUs (Intel Xeon), summing to 8.5 min.", "HSE06 single point with band energies (32 atoms, 16 k-points, bands at 8 k-points): 53 s on 32 vCPUs (AMD EPYC).", "HSE06 single point, 4 runs (cell with vacuum): from 38 s (32 atoms, 4 k-points) to 3.1 min (64 atoms, 4 k-points) on 16 vCPUs (Intel Xeon), summing to 7.9 min.", "Together these used 14 vCPU-hours.", "These runs were for 5 cuts of its faces together."]}}